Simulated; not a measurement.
{"formula": "Bi(CO3)F", "space_group": "P-62m", "property": "band gap", "method": {"name": "HSE06, without phonons or spin–orbit coupling, but for the values that name the coupling", "program": "dft", "known_error": "In our tests on 56 compounds of Tl, Pb or Bi, HSE06 without spin–orbit coupling missed the measured gap by 0.5 eV on average, and was usually too wide."}, "notes": ["The change that spin–orbit coupling makes to the gap is from HSE06 made self-consistent with it.", "In our tests on 16 gaps under 4 eV, HSE06 with the coupling was 0.2 eV narrower than measured on average, and it can be 1 eV narrower in an ionic crystal."], "structure": {"cell": {"a": 7.118, "c": 4.836}, "sites": [["Bi", "3f", 0.3235, 0, 0], ["C", "3g", 0.6077, 0, 0.5], ["O", "3g", 0.4258, 0, 0.5], ["O", "6i", 0.6931, 0, 0.2677], ["F", "1a", 0, 0, 0], ["F", "2c", "1/3", "2/3", 0]], "relaxed_in": "r²SCAN", "starting_structure": "a guess, made by putting other elements into another crystal's structure, and relaxing or resizing it with learned potentials"}, "values": {"band_gap_eV": 4.89, "gap_type": "direct", "valence_top_at": "Γ", "conduction_bottom_at": "Γ", "least_direct_gap_eV": 4.89, "band_gap_with_spin_orbit_eV": 4.06, "least_direct_gap_with_spin_orbit_eV": 4.06}, "ground_state": {"method": "r²SCAN", "program": "dft", "energy_above_hull_meV_per_atom": 13, "band_gap_eV": 3.83, "band_gap_with_spin_orbit_eV": 3.02, "magnetic_order": "none"}, "notes_on_the_results": {"notes": ["The valence bands are as high at M, to within 0.01 eV."]}, "run_times": {"this_property": ["HSE06 single point with band energies, 2 runs (18 atoms, 36 k-points): 26 s (bands at 1 k-point) and 30 s (bands at 3 k-points) on 16 vCPUs (AMD EPYC).", "HSE06+SOC single point with band energies (18 atoms, 36 k-points, bands at 1 k-point): 2.4 min on 16 vCPUs (AMD EPYC).", "Together these used 53 vCPU-minutes."]}}